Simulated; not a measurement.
{"property": "segregation of a dopant, solute or vacancy to a planar fault", "host": "CdTe", "host_structure": "zinc-blende", "fault": "coherent twin boundary on (1 1 1)", "guest": "interstitial Na, at a charge of +1", "series": ["Interstitials at the coherent twin boundary on (1 1 1) in zinc-blende CdTe"], "definition": "A segregation energy is that of the cell with the guest at a site, less that with it at the reference, 7.1 Å from the fault's middle. A negative one means that the fault binds the guest. The twin is a rotated one, which keeps the crystal's polarity. The cell has a uniform background of opposite charge, and no free carriers. The record is for this charge alone, which needn't be the stable one. The fault is polar: in r²SCAN an electron's potential energy steps by +0.008 eV across it, as the height rises towards the cation face. So a positive guest lies 0.008 eV higher anywhere below the fault, until free carriers screen the step. Its energies are shifted to count from the crystal on the other side, with the repeated cell's own field taken out. Every method takes r²SCAN's step, so they agree more than they otherwise would.", "method": "r²SCAN, with plane waves and PAW, in a fixed periodic cell of 240 sites, in which the faults lie 19 Å apart and the guest 16.1 Å from its images. The learned potential PET-MAD, which knows no charge, relaxed 25 starts, in the empty spheres and bonds near the fault and far from it. r²SCAN relaxed every atom from 19 starts, among them the potential's lowest forms, shaken and without symmetry. The plane waves faded out smoothly about a cutoff of 390 eV, with Gaussian smearing of 0.01 eV, and energies are taken to zero width. The k-mesh was 2×2×1, shifted off Γ. The DFT code's search for lower electronic states ran on each final structure, and included magnetic ones. HSE06 and PBEsol repeated the main sites as single points on r²SCAN's structures, at 300 and 300 eV. The structures were scaled by 0.990 for PBEsol, which brings the pure host to that functional's own volume. There is no spin–orbit coupling, and no vibration or temperature. Neighbours are listed out to 3.46 Å, or to 1.22 times the nearest one's distance if that is more.", "known_errors": "No segregation energy has been checked against a measurement. Wider or longer cells moved ten guests' energies by 0.003 eV (3%) on average, and at most by 0.019. A search with about three times the starts, and harder shakes, changed one of 32 cases drawn at random by over 0.01 eV: an interstitial H, by 0.08. None of those guests had a lone pair.", "segregation_energy_on_the_lowest_site_found_in_the_fault's_own_layers_eV": {"r2SCAN": -0.155, "HSE06": -0.156, "PBEsol": -0.152}, "agreement": "The methods agree on the sign. They span 0.004, or 3% of their mean size.", "sites": [{"height_ang": -0.19, "segregation_energy_eV": {"r2SCAN": -0.155, "HSE06": -0.156, "PBEsol": -0.152}, "r2SCAN": {"neighbours_ang": "3 Te at 3.138, 3 Cd at 3.161, 3 Te at 3.404, 3 Cd at 3.748", "bader_charge_e": 0.84, "gap_on_a_mesh_that_misses_the_band_edges_eV": 1.63}}, {"height_ang": 3.32, "segregation_energy_eV": {"r2SCAN": -0.005}, "r2SCAN": {"neighbours_ang": "4 Cd at 3.076, 6 Te at 3.245", "bader_charge_e": 0.83, "gap_on_a_mesh_that_misses_the_band_edges_eV": 1.62}}, {"height_ang": -3.33, "segregation_energy_eV": {"r2SCAN": 0.112}, "r2SCAN": {"neighbours_ang": "4 Te at 2.925, 3 Cd at 3.367, 3 Cd at 3.373", "bader_charge_e": 0.82, "gap_on_a_mesh_that_misses_the_band_edges_eV": 1.63}}, {"height_ang": -4.26, "segregation_energy_eV": {"r2SCAN": 0.003}, "r2SCAN": {"neighbours_ang": "4 Cd at 3.077, 3 Te at 3.242, 3 Te at 3.249", "bader_charge_e": 0.83, "gap_on_a_mesh_that_misses_the_band_edges_eV": 1.62}}, {"height_ang": 4.26, "segregation_energy_eV": {"r2SCAN": 0.11}, "r2SCAN": {"neighbours_ang": "4 Te at 2.925, 3 Cd at 3.366, 3 Cd at 3.372", "bader_charge_e": 0.82, "gap_on_a_mesh_that_misses_the_band_edges_eV": 1.63}}, {"height_ang": 7.1, "role": "the reference", "stands_at_eV": 0.0, "r2SCAN": {"neighbours_ang": "4 Cd at 3.076, 6 Te at 3.246", "bader_charge_e": 0.83, "gap_on_a_mesh_that_misses_the_band_edges_eV": 1.62}}, {"height_ang": -7.11, "segregation_energy_eV": {"r2SCAN": 0.118}, "r2SCAN": {"neighbours_ang": "4 Te at 2.925, 3 Cd at 3.366, 3 Cd at 3.372", "bader_charge_e": 0.82, "gap_on_a_mesh_that_misses_the_band_edges_eV": 1.63}}, {"height_ang": -8.05, "segregation_energy_eV": {"r2SCAN": 0.008}, "r2SCAN": {"neighbours_ang": "4 Cd at 3.075, 6 Te at 3.246", "bader_charge_e": 0.83, "gap_on_a_mesh_that_misses_the_band_edges_eV": 1.62}}], "clean_fault_r2SCAN": {"energy_mJ_per_m2": 4.6, "expansion_along_the_normal_ang": 0.01, "volume_for_each_site_ang3": 35.27}, "perfect_crystal_r2SCAN": {"space_group": "F-43m (216)", "unstrained_cell_to_which_the_indices_refer": {"a_ang": 6.558, "b_ang": 6.558, "c_ang": 6.558, "alpha": 90.0, "beta": 90.0, "gamma": 90.0}, "bulk_modulus_at_fixed_shape_and_sites_GPa": 40, "unstrained_gap_eV": 1.17}, "structures_r2SCAN": {"about": "The atoms are those nearest the guest, in Å from it, with z along the fault's normal.", "cell_ang": [[13.911, -8.031, 0.0], [0.0, 16.063, 0.0], [0.0, 0.0, 37.88]], "at_a_height_of_-0.19_ang": ["Na 0.000 0.000 0.000", "Te 2.340 1.351 1.595", "Te 0.000 -2.702 1.595", "Te -2.340 1.351 1.595", "Cd 2.493 1.440 -1.304", "Cd 0.000 -2.879 -1.304", "Cd -2.493 1.440 -1.304", "Te -2.282 -1.317 -2.156", "Te 2.282 -1.317 -2.156", "Te 0.000 2.635 -2.156", "Cd -2.351 -1.357 2.585", "Cd 2.351 -1.357 2.585", "Cd 0.000 2.715 2.585"], "at_the_reference": ["Na 0.000 0.000 0.000", "Cd -2.510 -1.449 -1.028", "Cd 0.000 2.898 -1.028", "Cd 2.510 -1.449 -1.028", "Cd 0.000 0.000 3.077", "Te -2.297 -1.326 1.870", "Te 0.000 2.652 1.870", "Te 2.296 -1.326 1.870", "Te 2.291 1.323 -1.882", "Te 0.000 -2.646 -1.882", "Te -2.292 1.323 -1.882"]}, "run_times": ["r²SCAN relaxation of the perfect crystal, in the DFT code (2 atoms): 9 s on 8 vCPUs (AMD EPYC).", "r²SCAN relaxation of a fault, with single points of it and of the perfect crystal, in the DFT code, 2 runs (20 to 36 atoms): 92 to 257 s each on 16 vCPUs (AMD EPYC).", "a search of a guest's sites and forms on the learned potential PET-MAD (240 atoms): 299 s on 16 vCPUs (AMD EPYC).", "r²SCAN runs of the wide cell without a guest, in the DFT code, 2 runs (240 atoms): 64 to 356 s each on 16 vCPUs (AMD EPYC).", "r²SCAN relaxation and single point of a guest at one site, in the DFT code, 19 runs (241 atoms): 36 to 53 s each on one H100.", "HSE06 single points on r²SCAN's structures, in the DFT code (241 atoms): 110 s on one H100.", "PBEsol search for the perfect crystal's volume, in the DFT code (2 atoms): 4 s on 8 vCPUs (AMD EPYC).", "PBEsol single points on r²SCAN's structures, in the DFT code, 2 runs (241 atoms): 461 to 596 s each on 16 vCPUs (Intel Xeon)."]}